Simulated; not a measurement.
{"material": "P-3m1 Bi₄GeTe₇(0001) on C2/c MgGeO₃(110)", "family": "junctions of semiconductors and insulators", "design": {"substrate": "MgGeO3", "film": "Bi4GeTe7", "fit": 1}, "method": "Our DFT code. r²SCAN+rVV10 with PAW at 480 eV and a dipole correction, on two stoichiometric slabs that meet at one interface, in vacuum. A metal's slab is about 12 Å thick, and another's about 18 to 22 Å, or less in the densest crystals. The learned potential PET-MAD, with D3, thins the strained film, relaxes each slab's far face, and searches the placings of a few stored endings. It moves a magnetic metal, and some other magnets, only as a whole, and those thin as a usual metal does. For up to three pairs of endings, DFT then relaxes up to 6 Å on each side of the interface, with the rest of the film rigid, and the same atoms of each slab alone. The values are those of the pair with the highest work of separation less the cost of its two cuts, which is the potential's less what the bare slabs gain in DFT. Band edges are the unstrained bulk crystals' in HSE06, plus spin–orbit shifts from r²SCAN in VASP where an element is as heavy as Cu (in a magnet, only with Se, Br, Te or I). They are lined up by the atoms' potentials in each slab's middle, and followed to the interface along any field there. Where a metal's carriers enter r²SCAN's own bands, they are read just behind the relaxed atoms. The crystals were relaxed once beforehand in VASP's r²SCAN+rVV10, and PET-MAD ranked their faces.", "check_against_measurements": {"summary": "The valence offsets were compared with published measurements on 103 pairs, whatever face was measured, and the conduction offsets on 40, many of them derived from measured gaps. They were 0.91 and 0.93 eV off (root mean square). Half of the valence offsets were within 0.38 eV, but 19 missed by over 1 eV, and the worst by 3.9 eV. Sorted afterwards, those with a face that is said to be made neutral by a partly filled plane, or with a warning of a field, did no better than predicting no change, and those with a gap of over 6 eV were about 1.2 eV off. The work and the dipole are unchecked. About a fifth of the library was added after this comparison: most of its magnets, ordered alloys and semimetals, every crystal of over 24 atoms, and those with Pr, Nd or a noble gas.", "properties": {"valence offset": {"bar": "missed, with a mean error in a change of 0.92 eV, against a bar of 0.35 and 1.76 for predicting no change", "least_change_taken_as_resolved": "0.95 eV"}, "conduction offset": {"bar": "missed, with a mean error in a change of 0.70 eV, against a bar of 0.35 and 1.42 for predicting no change", "least_change_taken_as_resolved": "0.95 eV"}}}, "no_result": "The band edges of bulk Bi₄GeTe₇ couldn't be calculated, so no DFT was run on the interface. The electrons did not reach self-consistency.", "run_times": ["r²SCAN+rVV10 potentials and edges of a bulk crystal in our DFT code, 2 runs (12 to 20 atoms): 7 s each on 16 vCPUs (AMD EPYC).", "HSE06 band edges of a bulk crystal in our DFT code, 2 runs (12 to 20 atoms): 10 to 29 s each on 16 vCPUs (AMD EPYC).", "structure search with the learned potential PET-MAD and D3 (252 atoms): 614 s on 16 vCPUs (AMD EPYC)."]}